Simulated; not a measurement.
{"formula": "La3Bi5O12", "space_group": "I-43m", "property": "orbital make-up of the electronic states", "method": {"name": "r²SCAN, with Löwdin's projections of the states", "program": "our DFT code", "known_error": "In our tests on 61 crystals, our DFT code and VASP agreed within 0.05 eV on a centre and 1 point on a share nine times in ten, but another choice of orbitals often changes a share by 10 to 60% of itself, and typically moves a centre by 0.1 eV, or by 0.3 for an early metal's d and 0.7 for a metal's p."}, "notes": ["Our DFT code projects the states on free atoms' orbitals, made orthogonal by Löwdin's method, and our own script averages over energy, so counts and shares are approximate.", "A shell's centre is the mean energy of the middle 80% of its filled states, over all its element's atoms, and its marks are the means around their 10% and 90% points. Its count includes its share of the bonds, so a formally empty shell has one too.", "What a shell has below the lowest energy that is counted, as in the 2s bands of N, O and F, is left out, so its count can be short.", "Energies are from the valence-band top, and states are counted down to −12 eV, or −17 for Bi 6s. A shell may have gaps between its marks, so its centre is a mean and needn't be a level. Weight in a distant band can pull a mark far out, and the centre too.", "The shares of the highest filled and the lowest empty state are means over any states that are degenerate with them. Those within 0.3 eV can differ, since a flatter band nearby can outweigh that state.", "The rest of the states lies in shells that aren't named, such as most elements' outer s, or in no orbital, as between the atoms. Most metals' empty p shells aren't projected on, so their neighbours' counts and shares take in part of that weight.", "The d shell of La is wide enough to take in part of the neighbours' states, so its weight in the filled states can be too high.", "The f shell of La is empty in the free atom, so its count is mixed in from other states, and its weight in the filled states depends much on the projection.", "These states are calculated without spin–orbit coupling, which would split Bi 6p.", "The remaining notes are on the crystal's structure and ground state.", "With spin–orbit coupling a gap in r²SCAN is usually too narrow, so it needn't be nearer the real one than the gap without."], "caution": "The crystal's structure or ground state is in some doubt; see the notes after the results.", "values": {"filled_shells": {"La 5d": {"electrons_per_atom": 1.1, "centre_eV": -2.35, "lower_mark_eV": -4.0, "upper_mark_eV": -0.9}, "La 4f": {"electrons_per_atom": 0.2, "centre_eV": -1.44, "lower_mark_eV": -3.3, "upper_mark_eV": -0.5}, "Bi 6s": {"electrons_per_atom": 1.6, "centre_eV": -8.01, "lower_mark_eV": -9.6, "upper_mark_eV": -1.3}, "Bi 6p": {"electrons_per_atom": 1.5, "centre_eV": -2.87, "lower_mark_eV": -4.3, "upper_mark_eV": -0.7}, "O 2p": {"electrons_per_atom": 4.9, "centre_eV": -1.8, "lower_mark_eV": -4.1, "upper_mark_eV": -0.5}}, "shares_within_0.3_eV_of_the_valence_band_top_percent": {"O 2p": 72, "Bi 6p": 12, "Bi 6s": 11, "La 5d": 1, "La 4f": 1, "the rest": 3}, "shares_within_0.3_eV_of_the_conduction_band_bottom_percent": {"Bi 6p": 51, "O 2p": 21, "Bi 6s": 6, "La 5d": 5, "La 4f": 2, "the rest": 15}, "shares_of_the_highest_filled_state_percent": {"O 2p": 74, "Bi 6s": 11, "Bi 6p": 11, "La 4f": 1, "the rest": 3}, "shares_of_the_lowest_empty_state_percent": {"Bi 6p": 53, "O 2p": 19, "Bi 6s": 7, "La 5d": 5, "La 4f": 1, "the rest": 15}}, "structure": {"cell": {"a": 11.355}, "sites": [["La", "12d", 0.25, 0.5, 0], ["Bi", "8c", 0.2446, 0.2446, 0.2446], ["Bi", "12e", 0.2786, 0, 0], ["O", "24g", 0.1032, 0.1032, 0.3884], ["O", "24g", 0.1359, 0.1359, 0.6621]], "relaxed_in": "r²SCAN", "starting_structure": "a guess, made by putting other elements into another crystal's structure, and relaxing or resizing it with learned potentials"}, "ground_state": {"method": "r²SCAN", "program": "our DFT code", "energy_above_hull_meV_per_atom": 0, "magnetic_order": "none"}, "notes_on_the_results": {"notes": ["The remaining notes are on the crystal's structure and ground state.", "The ground state's band edges weren't searched for again with spin–orbit coupling, so its gap with that may be too wide.", "Without spin–orbit coupling, a wide gap in r²SCAN of an oxide of Bi is typically within about 10% of the measured edge of absorption."]}, "run_times": {"this_property": ["Our DFT code, r²SCAN single point with density of states (40 atoms, 3×3×3 k-mesh, 7×7×7 k-mesh for the density of states): 71 s on 16 vCPUs (AMD EPYC)."]}}